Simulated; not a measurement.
{"subject": "Diffusion of H along the Σ9 (221)[1-10] symmetric tilt boundary of Cu (fcc)", "series": ["Solutes and the host's own atoms diffusing along the Σ9 (221)[1-10] symmetric tilt boundary of Cu (fcc), in which the moving element changes", "Diffusion of H along grain boundaries of Cu (fcc), in which the boundary changes", "Diffusion of H along the Σ9 (221)[1-10] symmetric tilt boundary of metals, in which the host changes"], "method": "Plane-wave PAW r²SCAN, at a cutoff of 510 eV, with no spin–orbit coupling, zero-point energy, tunnelling or entropy. The periodic cell has 160 sites and one defect, 9.1 Å from its images. Its size is fixed, as are the atoms at its second boundary, 12.2 Å away. The perfect crystal's cell has 108 sites, and meshes that are about as dense. A learned potential proposed the defect's forms and the hops between them, some of several atoms at once, within about 4.5 Å of the boundary. An optimiser of ours then relaxed on r²SCAN's forces the forms that might be lowest, and the forms and saddles of the lowest routes, aiming at 0.03 eV/Å, on 5 k-points and with a Gaussian smearing of 0.25 eV. Those runs had no spin. Hops in which atoms pass from site to site in a ring round the cell were left out. Each relaxed hop was traced from end to end, in steps that move no atom by more than about 0.7 Å, so a short one may have no points but its ends and its top. No frequencies were calculated. Each energy is a single point on 31 k-points, with a search for lower electronic states, extrapolated from a smearing of 0.15 eV. There the program solves a few k-points and interpolates to the rest, and the search's trials take a coarser mesh. The other methods are such single points on r²SCAN's deciding structures, on 31 k-points, scaled to their own volume of Cu: PBEsol (480 eV, lengths × 0.9964) and RPBE (480 eV, lengths × 1.0269). Lengths, charges and moments are r²SCAN's. A route is a chain of hops that carries H on without end, at least partly along the named direction, and its migration barrier is its highest point over that defect's lowest form. Each activation energy counts from the lowest state in its own cell, so where the boundary binds the mover it can have a higher one than the crystal and still carry more. An activation energy adds the cost of forming that defect from the lowest state of H in the same cell, with the host's atoms taken from or given to the perfect crystal. H was made to travel only as an interstitial.", "known_errors": "In random cases without a gap, a second search, twice as hard and on another potential, changed the easiest direction's value by 0.03 eV on average (2% of the mean value), and by over 0.1 eV in 4 of 32, and the other direction's by 0.02 eV on average (1% of the mean value), and by over 0.1 eV in 3 of 32. In tests, mostly of metals' grain boundaries, a new search in a cell of about twice the area changed the easiest direction's value by 0.15 eV on average (8% of the mean value), and by over 0.1 eV in 7 of 12, and the other direction's by 0.13 eV on average (6% of the mean value), and by over 0.1 eV in 3 of 11. One ordered boundary or interface at 0 K isn't a real one, which is more disordered and has many routes.", "lab_check": "This sort missed its lab check, of activation energies in metals. Differences between guests in one metal were off by 0.41 eV, or 148% of their measured size. Differences between metals' self-diffusion were off by 0.50 eV, or 54% of their measured size. Most guests' measurements are of the triple product, which includes segregation, and were compared with the route's top over the guest in the perfect crystal. The median of three of our higher-energy boundaries stood for a polycrystal. Each was taken in its easiest direction, though a real polycrystal needs the harder ones too.", "clean_boundary": {"method": "r²SCAN", "crystal": "fcc", "sigma": 9, "disorientation_deg": 38.94, "energy_J_m2": 0.876, "excess_volume_A": 0.25, "work_of_separation_J_m2": 2.66, "roomiest_hole_radius_A": 1.96, "roomiest_hole_radius_in_the_bulk_A": 1.79, "repeat_in_coincidence_cells": 1, "found_by": "A search of 1,177 trials on interatomic potentials, ranked by the learned PET-MAD, varied the grains' slide, the boundary's number of atoms and its repeat, at the crystal's composition. r²SCAN relaxed the lowest candidates, and this is the lowest of those that ended soundly, or the simplest that ties with it."}, "in_the_perfect_crystal": [{"defect": "H on a site", "searched": {"PET-MAD": {"starts": 5, "forms": 1}, "r²SCAN": {"forms": 1}}, "forms": [{"form": "A", "H": {"neighbours_A": {"Cu": [1.69, 1.69, 1.69]}, "next_atom_beyond_those_A": 2.79, "Voronoi_volume_A3": 10.0, "from_the_nearest_Cu_site_A": 1.2, "Bader_charge_e": -0.24}, "over_the_lowest_form_eV": {"r²SCAN": 0.0}}], "lowest_form_over_the_lowest_state_of_H_here_eV": {"r²SCAN": 0.96, "PBEsol": 1.08, "RPBE": 0.84}}, {"defect": "H as an interstitial", "searched": {"PET-MAD": {"starts": 23, "forms": 2, "paths": 8}, "r²SCAN": {"forms": 2, "paths": 1}}, "forms": [{"form": "A", "H": {"neighbours_A": {"Cu": [1.83, 1.83, 1.83, 1.83, 1.83, 1.83]}, "next_atom_beyond_those_A": 3.11, "Voronoi_volume_A3": 6.1, "Bader_charge_e": -0.28}, "over_the_lowest_form_eV": {"r²SCAN": 0.0}}, {"form": "B", "H": {"neighbours_A": {"Cu": [1.64, 1.64, 1.64, 1.64]}, "next_atom_beyond_those_A": 2.98, "Voronoi_volume_A3": 7.0, "Bader_charge_e": -0.3}, "over_the_lowest_form_eV": {"r²SCAN": 0.21}}], "lowest_form_over_the_lowest_state_of_H_here_eV": {"r²SCAN": 0.0, "PBEsol": 0.0, "RPBE": 0.0}, "main_hops": [{"hop": 1, "between_forms": ["A", "B"], "atoms_that_move_A": [["H", 1.54]], "H_at_the_top": {"neighbours_A": {"Cu": [1.59, 1.59, 1.59]}, "next_atom_beyond_those_A": 2.13, "Voronoi_volume_A3": 6.9, "Bader_charge_e": -0.27}, "top_over_its_two_ends_eV": {"r²SCAN": [0.36, 0.15]}, "top_over_the_lowest_form_eV": {"r²SCAN": 0.36}}], "lowest_route_in_any_direction": {"hops_in_a_repeat": 2, "repeat_A": 2.53, "highest_hop": 1, "migration_barrier_eV": {"r²SCAN": 0.36, "PBEsol": 0.4, "RPBE": 0.31}}}], "at_the_boundary": [{"defect": "H on a site", "searched": {"PET-MAD": {"starts": 23, "forms": 11}, "r²SCAN": {"forms": 4}}, "forms": [{"form": "A", "H": {"height_A": 0.41, "neighbours_A": {"Cu": [1.68, 1.68, 1.72]}, "next_atom_beyond_those_A": 2.55, "Voronoi_volume_A3": 9.1, "from_the_nearest_Cu_site_A": 0.99, "Bader_charge_e": -0.27}, "host_atoms_well_off_their_sites": 1, "over_the_lowest_form_eV": {"r²SCAN": 0.0}}, {"form": "B", "H": {"height_A": 0.59, "neighbours_A": {"Cu": [1.77, 1.77, 1.95, 2.02, 2.04]}, "next_atom_beyond_those_A": 2.83, "Voronoi_volume_A3": 8.6, "from_the_nearest_Cu_site_A": 1.79, "Bader_charge_e": -0.27}, "host_atoms_well_off_their_sites": 1, "over_the_lowest_form_eV": {"r²SCAN": 0.02}}], "lowest_form_over_the_lowest_state_of_H_here_eV": {"r²SCAN": 0.6, "PBEsol": 0.62, "RPBE": 0.49}}, {"defect": "H as an interstitial", "searched": {"PET-MAD": {"starts": 74, "forms": 25, "paths": 270}, "r²SCAN": {"forms": 4, "paths": 5, "further_tops_looked_at": 7}}, "forms": [{"form": "A", "H": {"height_A": 1.03, "neighbours_A": {"Cu": [1.78, 1.79, 1.79, 1.79, 2.09]}, "next_atom_beyond_those_A": 2.95, "Voronoi_volume_A3": 8.2, "Bader_charge_e": -0.27}, "over_the_lowest_form_eV": {"r²SCAN": 0.0}}, {"form": "B", "H": {"height_A": 0.3, "neighbours_A": {"Cu": [1.76, 1.78, 1.78, 1.78, 1.81]}, "next_atom_beyond_those_A": 2.6, "Voronoi_volume_A3": 7.2, "Bader_charge_e": -0.28}, "over_the_lowest_form_eV": {"r²SCAN": 0.06}}, {"form": "C", "H": {"height_A": 0.84, "neighbours_A": {"Cu": [1.73, 1.73, 1.83, 1.86]}, "next_atom_beyond_those_A": 2.45, "Voronoi_volume_A3": 8.0, "Bader_charge_e": -0.26}, "over_the_lowest_form_eV": {"r²SCAN": 0.07}}, {"form": "D", "H": {"height_A": 0.11, "neighbours_A": {"Cu": [1.68, 1.7, 1.73, 1.73]}, "next_atom_beyond_those_A": 2.83, "Voronoi_volume_A3": 8.2, "Bader_charge_e": -0.28}, "over_the_lowest_form_eV": {"r²SCAN": 0.12}}], "lowest_form_over_the_lowest_state_of_H_here_eV": {"r²SCAN": 0.0, "PBEsol": 0.0, "RPBE": 0.0}, "main_hops": [{"hop": 1, "between_forms": ["A", "C"], "atoms_that_move_A": [["H", 1.53]], "H_at_the_top": {"height_A": 0.66, "neighbours_A": {"Cu": [1.72, 1.82, 1.9]}, "next_atom_beyond_those_A": 2.12, "Voronoi_volume_A3": 8.3, "Bader_charge_e": -0.23}, "top_over_its_two_ends_eV": {"r²SCAN": [0.16, 0.09]}, "top_over_the_lowest_form_eV": {"r²SCAN": 0.16}}, {"hop": 2, "between_forms": ["B", "D"], "atoms_that_move_A": [["H", 2.37]], "H_at_the_top": {"height_A": 0.27, "neighbours_A": {"Cu": [1.68, 1.69, 1.7]}, "next_atom_beyond_those_A": 2.24, "Voronoi_volume_A3": 8.4, "Bader_charge_e": -0.24}, "top_over_its_two_ends_eV": {"r²SCAN": [0.12, 0.06]}, "top_over_the_lowest_form_eV": {"r²SCAN": 0.18}}, {"hop": 3, "between_forms": ["B", "D"], "atoms_that_move_A": [["H", 1.83]], "H_at_the_top": {"height_A": 0.14, "neighbours_A": {"Cu": [1.59, 1.59, 1.6]}, "next_atom_beyond_those_A": 2.3, "Voronoi_volume_A3": 7.6, "Bader_charge_e": -0.28}, "top_over_its_two_ends_eV": {"r²SCAN": [0.36, 0.3]}, "top_over_the_lowest_form_eV": {"r²SCAN": 0.42}}], "lowest_route_along_[1-10]": {"hops_in_a_repeat": 2, "repeat_A": {"[1-10]": 2.53, "[11-4]": 0.0}, "highest_hop": 1, "migration_barrier_eV": {"r²SCAN": 0.16, "PBEsol": 0.12, "RPBE": 0.15}}, "lowest_route_along_[11-4]": {"hops_in_a_repeat": 4, "repeat_A": {"[1-10]": 2.53, "[11-4]": 7.58}, "highest_hop": 3, "migration_barrier_eV": {"r²SCAN": 0.42, "PBEsol": 0.48, "RPBE": 0.36}}}], "result": {"in the perfect crystal": {"carried_in_r²SCAN_by": "H as an interstitial", "activation_energy_eV": {"r²SCAN": 0.36, "PBEsol": 0.4, "RPBE": 0.31}}, "along [1-10]": {"carried_in_r²SCAN_by": "H as an interstitial", "activation_energy_eV": {"r²SCAN": 0.16, "PBEsol": 0.12, "RPBE": 0.15}}, "along [11-4]": {"carried_in_r²SCAN_by": "H as an interstitial", "activation_energy_eV": {"r²SCAN": 0.42, "PBEsol": 0.48, "RPBE": 0.36}}, "segregation_energy_eV_negative_if_bound": {"r²SCAN": -0.2, "PBEsol": -0.18, "RPBE": -0.15}, "easiest_top_over_the_lowest_state_in_the_perfect_crystal_eV": {"r²SCAN": -0.04, "PBEsol": -0.06, "RPBE": 0.0}, "easiest_direction_less_the_perfect_crystal_eV": {"r²SCAN": -0.2, "PBEsol": -0.28, "RPBE": -0.16}, "agreement": "The methods agree on the sign. In r²SCAN, PBEsol and RPBE the activation energy is lower along the boundary. They span 0.12 eV, or 43% of the largest.", "with_the_segregation_energy_counted": {"about": "That difference plus the segregation energy is the change in the activation energy of the flux of H, while it's dilute and in equilibrium with the perfect crystal. A strongly bound one soon fills its sites, and then gains less.", "easiest_direction_less_the_perfect_crystal_eV": {"r²SCAN": -0.4, "PBEsol": -0.46, "RPBE": -0.31}, "agreement": "The methods agree on the sign. In r²SCAN, PBEsol and RPBE that flux has a lower activation energy along the boundary. They span 0.15 eV, or 33% of the largest."}, "log10_rates": {"about": "The common logarithm of (kT/h) exp(−E/kT), per second, with that activation energy as E. The prefactor is assumed, and entropies and correlation are left out, so it may be off by a few powers of ten.", "at_100_C": {"easiest direction": {"r²SCAN": 10.7, "PBEsol": 11.3, "RPBE": 10.9, "spread": 0.6}, "perfect crystal": {"r²SCAN": 8.0, "PBEsol": 7.5, "RPBE": 8.7, "spread": 1.2}}, "at_400_C": {"easiest direction": {"r²SCAN": 11.9, "PBEsol": 12.2, "RPBE": 12.0, "spread": 0.3}, "perfect crystal": {"r²SCAN": 10.5, "PBEsol": 10.2, "RPBE": 10.8, "spread": 0.6}}}}, "structures": {"of": "H as an interstitial, at the boundary, relaxed in r²SCAN", "cell_A": [[5.0567, 7.5851, 0.0], [-5.0567, 7.5851, 0.0], [0.0, 0.0, 24.3459]], "boundary_at_z_A": 12.17, "symbols": "Cu Cu Cu Cu Cu Cu Cu Cu Cu Cu Cu Cu Cu Cu Cu Cu Cu Cu Cu Cu Cu Cu Cu Cu Cu Cu Cu Cu Cu Cu Cu Cu Cu Cu Cu Cu Cu Cu Cu Cu Cu Cu Cu Cu Cu Cu Cu Cu Cu Cu Cu Cu Cu Cu Cu Cu Cu Cu Cu Cu Cu Cu Cu Cu Cu Cu Cu Cu Cu Cu Cu Cu Cu Cu Cu Cu Cu Cu Cu Cu Cu Cu Cu Cu Cu Cu Cu Cu Cu Cu Cu Cu Cu Cu Cu Cu Cu Cu Cu Cu Cu Cu Cu Cu Cu Cu Cu Cu Cu Cu Cu Cu Cu Cu Cu Cu Cu Cu Cu Cu Cu Cu Cu Cu Cu Cu Cu Cu Cu Cu Cu Cu Cu Cu Cu Cu Cu Cu Cu Cu Cu Cu Cu Cu Cu Cu Cu Cu Cu Cu Cu Cu Cu Cu Cu Cu Cu Cu Cu Cu H", "lowest_form_A": [[-2.53, 8.45, 0.55], [-1.26, 10.5, 1.05], [-2.53, 12.67, 1.56], [-1.26, 8.88, 22.79], [-2.53, 14.29, 23.3], [-1.26, 12.24, 23.8], [0.0, 0.87, 0.55], [1.26, 2.92, 1.05], [0.0, 5.09, 1.56], [1.26, 1.3, 22.79], [0.0, 6.71, 23.3], [1.26, 4.66, 23.8], [0.0, 8.45, 0.55], [1.26, 10.5, 1.05], [0.0, 12.67, 1.56], [1.26, 8.88, 22.79], [0.0, 14.29, 23.3], [1.26, 12.24, 23.8], [2.53, 8.45, 0.55], [3.79, 10.5, 1.05], [2.53, 12.67, 1.56], [3.79, 8.88, 22.79], [2.53, 14.29, 23.3], [3.79, 12.24, 23.8], [-1.26, 14.72, 2.22], [-2.53, 9.26, 2.86], [-1.26, 11.39, 3.38], [-2.53, 13.48, 3.98], [-1.26, 7.99, 4.62], [-2.52, 10.12, 5.19], [-1.26, 12.22, 5.77], [-2.52, 14.31, 6.39], [-1.26, 8.84, 6.98], [-2.53, 10.96, 7.55], [-1.26, 13.05, 8.18], [-2.52, 15.14, 8.78], [-1.26, 9.7, 9.31], [-2.5, 11.81, 9.95], [-1.23, 13.88, 10.61], [-2.51, 8.45, 11.12], [-1.23, 10.48, 11.64], [-2.51, 14.32, 12.73], [-1.25, 12.24, 13.23], [-2.52, 10.08, 13.74], [-1.26, 8.02, 14.4], [-2.52, 13.49, 15.04], [-1.26, 11.36, 15.57], [-2.52, 9.26, 16.17], [-1.26, 14.76, 16.8], [-2.52, 12.63, 17.37], [-1.26, 10.52, 17.95], [-2.52, 8.43, 18.58], [-1.26, 13.91, 19.16], [-2.52, 11.78, 19.73], [-1.26, 9.69, 20.36], [-2.53, 7.6, 20.96], [-1.26, 13.05, 21.49], [-2.53, 10.93, 22.13], [1.26, 7.14, 2.21], [0.0, 1.67, 2.86], [1.27, 3.81, 3.38], [0.0, 5.9, 3.98], [1.27, 0.4, 4.62], [0.0, 2.53, 5.19], [1.27, 4.64, 5.76], [0.0, 6.73, 6.39], [1.27, 1.25, 6.97], [0.01, 3.38, 7.55], [1.27, 5.48, 8.16], [0.01, 7.56, 8.78], [1.27, 2.09, 9.3], [0.0, 4.22, 9.95], [1.28, 6.3, 10.61], [0.02, 0.86, 11.12], [1.28, 2.89, 11.64], [-0.0, 6.73, 12.73], [1.27, 4.67, 13.23], [0.01, 2.49, 13.74], [1.27, 0.44, 14.4], [0.0, 5.9, 15.03], [1.27, 3.77, 15.56], [0.01, 1.68, 16.17], [1.27, 7.17, 16.8], [0.0, 5.04, 17.37], [1.27, 2.94, 17.95], [0.0, 0.85, 18.58], [1.27, 6.33, 19.16], [0.0, 4.2, 19.73], [1.27, 2.11, 20.36], [0.0, 0.02, 20.96], [1.26, 5.47, 21.49], [0.0, 3.35, 22.13], [1.26, 14.72, 2.21], [0.0, 9.26, 2.86], [1.27, 11.39, 3.38], [0.0, 13.48, 3.99], [1.27, 7.99, 4.62], [0.0, 10.12, 5.19], [1.27, 12.22, 5.77], [0.0, 14.31, 6.4], [1.27, 8.84, 6.98], [0.0, 10.96, 7.55], [1.27, 13.05, 8.18], [0.01, 15.14, 8.78], [1.27, 9.7, 9.31], [0.01, 11.81, 9.96], [1.28, 13.86, 10.62], [0.02, 8.44, 11.11], [1.28, 10.49, 11.63], [0.01, 14.29, 12.72], [1.27, 12.24, 13.22], [0.01, 10.07, 13.74], [1.27, 8.02, 14.4], [0.01, 13.49, 15.04], [1.27, 11.36, 15.56], [0.01, 9.26, 16.17], [1.27, 14.76, 16.8], [0.0, 12.63, 17.37], [1.27, 10.52, 17.95], [0.0, 8.44, 18.58], [1.27, 13.91, 19.16], [0.0, 11.78, 19.73], [1.27, 9.69, 20.36], [0.0, 7.6, 20.96], [1.27, 13.05, 21.49], [0.0, 10.93, 22.13], [3.79, 14.72, 2.22], [2.53, 9.26, 2.86], [3.8, 11.39, 3.38], [2.53, 13.48, 3.99], [3.8, 7.99, 4.62], [2.53, 10.12, 5.19], [3.8, 12.22, 5.77], [2.54, 14.31, 6.4], [3.8, 8.83, 6.98], [2.54, 10.96, 7.55], [3.8, 13.05, 8.18], [2.54, 15.14, 8.78], [3.81, 9.7, 9.31], [2.54, 11.81, 9.96], [3.79, 13.88, 10.61], [2.54, 8.45, 11.11], [3.79, 10.48, 11.64], [2.53, 14.29, 12.72], [3.79, 12.24, 13.23], [2.54, 10.08, 13.74], [3.8, 8.02, 14.4], [2.53, 13.49, 15.04], [3.8, 11.36, 15.57], [2.54, 9.26, 16.17], [3.8, 14.76, 16.8], [2.53, 12.63, 17.37], [3.8, 10.52, 17.95], [2.53, 8.44, 18.58], [3.8, 13.91, 19.16], [2.53, 11.78, 19.73], [3.79, 9.69, 20.36], [2.53, 7.6, 20.96], [3.79, 13.05, 21.49], [2.53, 10.93, 22.13], [1.28, 4.6, 11.14]], "top_of_the_easiest_route_A": [[-2.53, 8.45, 0.55], [-1.26, 10.5, 1.05], [-2.53, 12.67, 1.56], [-1.26, 8.88, 22.79], [-2.53, 14.29, 23.3], [-1.26, 12.24, 23.8], [0.0, 0.87, 0.55], [1.26, 2.92, 1.05], [0.0, 5.09, 1.56], [1.26, 1.3, 22.79], [0.0, 6.71, 23.3], [1.26, 4.66, 23.8], [0.0, 8.45, 0.55], [1.26, 10.5, 1.05], [0.0, 12.67, 1.56], [1.26, 8.88, 22.79], [0.0, 14.29, 23.3], [1.26, 12.24, 23.8], [2.53, 8.45, 0.55], [3.79, 10.5, 1.05], [2.53, 12.67, 1.56], [3.79, 8.88, 22.79], [2.53, 14.29, 23.3], [3.79, 12.24, 23.8], [-1.26, 14.73, 2.22], [-2.52, 9.26, 2.86], [-1.26, 11.39, 3.38], [-2.52, 13.48, 3.99], [-1.25, 7.99, 4.62], [-2.52, 10.12, 5.19], [-1.25, 12.22, 5.77], [-2.51, 14.31, 6.39], [-1.25, 8.83, 6.98], [-2.51, 10.96, 7.54], [-1.24, 13.05, 8.18], [-2.51, 15.14, 8.78], [-1.24, 9.69, 9.31], [-2.48, 11.79, 9.93], [-1.23, 13.86, 10.61], [-2.5, 8.45, 11.12], [-1.24, 10.5, 11.63], [-2.49, 14.32, 12.73], [-1.25, 12.25, 13.22], [-2.51, 10.08, 13.74], [-1.25, 8.02, 14.38], [-2.52, 13.48, 15.03], [-1.25, 11.35, 15.56], [-2.52, 9.26, 16.16], [-1.26, 14.75, 16.8], [-2.52, 12.63, 17.37], [-1.26, 10.52, 17.95], [-2.52, 8.43, 18.58], [-1.26, 13.91, 19.16], [-2.52, 11.78, 19.73], [-1.26, 9.69, 20.36], [-2.52, 7.6, 20.96], [-1.26, 13.05, 21.49], [-2.53, 10.93, 22.13], [1.27, 7.14, 2.22], [0.01, 1.67, 2.86], [1.27, 3.81, 3.38], [0.01, 5.9, 3.99], [1.27, 0.4, 4.62], [0.01, 2.53, 5.19], [1.28, 4.64, 5.77], [0.02, 6.73, 6.39], [1.28, 1.25, 6.97], [0.02, 3.38, 7.56], [1.29, 5.47, 8.17], [0.02, 7.56, 8.78], [1.29, 2.1, 9.31], [0.02, 4.22, 9.97], [1.3, 6.28, 10.61], [0.03, 0.86, 11.12], [1.29, 2.89, 11.63], [0.01, 6.7, 12.72], [1.28, 4.66, 13.22], [0.02, 2.48, 13.74], [1.28, 0.43, 14.39], [0.01, 5.9, 15.04], [1.27, 3.77, 15.56], [0.01, 1.67, 16.17], [1.27, 7.17, 16.8], [0.01, 5.04, 17.37], [1.27, 2.93, 17.95], [0.01, 0.84, 18.58], [1.27, 6.32, 19.16], [0.01, 4.2, 19.73], [1.27, 2.11, 20.36], [0.0, 0.01, 20.96], [1.27, 5.46, 21.49], [0.0, 3.35, 22.13], [1.27, 14.72, 2.22], [0.01, 9.26, 2.86], [1.27, 11.39, 3.38], [0.01, 13.48, 3.99], [1.27, 7.99, 4.62], [0.01, 10.12, 5.19], [1.28, 12.22, 5.77], [0.02, 14.31, 6.4], [1.28, 8.83, 6.98], [0.02, 10.96, 7.55], [1.28, 13.05, 8.18], [0.02, 15.14, 8.78], [1.29, 9.69, 9.31], [0.03, 11.8, 9.95], [1.29, 13.86, 10.61], [0.03, 8.46, 11.12], [1.29, 10.5, 11.63], [0.02, 14.3, 12.72], [1.27, 12.24, 13.23], [0.02, 10.07, 13.73], [1.28, 8.01, 14.39], [0.01, 13.49, 15.04], [1.27, 11.35, 15.56], [0.01, 9.26, 16.16], [1.27, 14.75, 16.8], [0.01, 12.63, 17.37], [1.27, 10.52, 17.95], [0.01, 8.43, 18.58], [1.27, 13.91, 19.16], [0.01, 11.78, 19.73], [1.27, 9.69, 20.36], [0.0, 7.6, 20.96], [1.27, 13.05, 21.49], [0.0, 10.93, 22.13], [3.8, 14.72, 2.22], [2.54, 9.26, 2.86], [3.8, 11.39, 3.38], [2.54, 13.48, 3.99], [3.8, 7.99, 4.62], [2.54, 10.12, 5.19], [3.81, 12.22, 5.77], [2.54, 14.31, 6.4], [3.81, 8.83, 6.98], [2.55, 10.96, 7.55], [3.81, 13.05, 8.18], [2.55, 15.14, 8.78], [3.82, 9.7, 9.31], [2.55, 11.8, 9.96], [3.8, 13.89, 10.59], [2.55, 8.44, 11.1], [3.8, 10.47, 11.64], [2.54, 14.28, 12.72], [3.78, 12.22, 13.26], [2.54, 10.06, 13.74], [3.81, 8.02, 14.4], [2.54, 13.49, 15.04], [3.8, 11.35, 15.58], [2.54, 9.26, 16.17], [3.8, 14.76, 16.8], [2.54, 12.63, 17.37], [3.8, 10.52, 17.95], [2.54, 8.43, 18.58], [3.8, 13.91, 19.16], [2.53, 11.78, 19.73], [3.8, 9.69, 20.36], [2.53, 7.6, 20.96], [3.8, 13.05, 21.49], [2.53, 10.93, 22.13], [0.53, 5.04, 11.51]]}, "run_times": ["search for forms and paths on the learned potential PET-MAD, 14 runs (108 to 161 atoms): 2 to 375 s each on 8 vCPUs (AMD EPYC, Intel Xeon).", "search for forms and paths on the learned potential PET-MAD (161 atoms): 2,744 s on 16 vCPUs (AMD EPYC).", "force constants on the learned potential PET-MAD, from which DFT's optimiser starts, 10 runs (160 to 161 atoms): 46 to 139 s each on 8 vCPUs (AMD EPYC, Intel Xeon).", "r²SCAN relaxations of forms, paths and saddles in the DFT code, 12 runs (160 to 161 atoms): 10 to 72 s each on one H100.", "r²SCAN single point, with a search for lower electronic states, in the DFT code, 10 runs (108 to 161 atoms): 42 to 63 s each on one H100.", "PBEsol stresses of the perfect crystal, for its lattice, in the DFT code (1 atoms): 4 s on 16 vCPUs (AMD EPYC).", "PBEsol single point, with a search for lower electronic states, in the DFT code, 8 runs (108 to 161 atoms): 22 to 34 s each on one H100.", "RPBE stresses of the perfect crystal, for its lattice, in the DFT code (1 atoms): 5 s on 16 vCPUs (AMD EPYC).", "RPBE single point, with a search for lower electronic states, in the DFT code, 8 runs (108 to 161 atoms): 26 to 42 s each on one H100.", "r²SCAN single point, with a search for lower electronic states, in the DFT code (160 atoms): 57 s on one H200.", "r²SCAN relaxations of forms, paths and saddles in the DFT code, 4 runs (108 to 109 atoms): 180 to 434 s each on 8 vCPUs (AMD EPYC, AMD EPYC 9755).", "r²SCAN single point, with a search for lower electronic states, in the DFT code, 4 runs (108 to 109 atoms): 494 to 592 s each on 16 vCPUs (AMD EPYC).", "PBEsol single point, with a search for lower electronic states, in the DFT code, 2 runs (109 atoms): 425 to 431 s each on 16 vCPUs (AMD EPYC 9755).", "RPBE single point, with a search for lower electronic states, in the DFT code, 2 runs (109 atoms): 459 to 917 s each on 16 vCPUs (Intel Xeon 6975P-C, Intel Xeon Platinum 8375C)."]}